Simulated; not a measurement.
{"formula": "Sr3In2Bi4", "space_group": "C2/c", "property": "a calculation that gave no result", "of": {"calculation": "a search for hops corrected by DFT", "settings": {"ion": "Bi", "by": "interstitial", "directions": 1}}, "method": {"name": "a search for hops corrected by DFT, for the crystal as relaxed in r²SCAN+rVV10", "program": "UPET 0.3.1, and the DFT code"}, "caution": "The crystal's structure or ground state is in some doubt; see the notes after the results.", "structure": {"cell": {"a": 14.956, "b": 11.765, "c": 7.458, "beta": 86.71}, "sites": [["Sr", "4e", 0, 0.0994, 0.25], ["Sr", "8f", 0.1263, 0.3773, 0.5267], ["In", "8f", 0.2046, 0.1249, 0.917], ["Bi", "8f", 0.1036, 0.3334, 0.0316], ["Bi", "8f", 0.1493, 0.0962, 0.5553]], "relaxed_in": "r²SCAN+rVV10", "starting_structure": "a guess, made by putting other elements into a known structure and scaling its cell"}, "ground_state": {"method": "r²SCAN+rVV10", "program": "dft", "energy_above_hull_meV_per_atom": 43, "magnetic_order": "none"}, "notes_on_the_results": {"notes": ["No barrier is given for interstitial Bi, since DFT didn't settle the saddle in 10 steps from the learned potential's structure. The search ran in the learned potential PET-MAD, in a supercell of 72 atoms that repeats every 13.9 Å, with the crystal's lattice held. The interstitial is neutral, since the crystal is a metal. As the potential relaxes it in this supercell, without DFT, the interstitial can rest in several forms. Form A is at (0.04, 0.43, 0.32), with 3 Bi at 3.04 to 3.53 Å and 5 Sr at 3.32 to 3.80 Å (1 atom of Sr has moved 1.2 Å). Form B, which is 0.27 eV higher, is at (0.00, 0.62, 0.25), with 2 Bi at 3.17 Å and 2 Sr at 3.17 Å. Form C, which is 0.58 eV higher, is at (0.00, 0.22, 0.75), with 4 Bi at 3.11 to 3.26 Å, 4 Sr at 3.41 to 3.95 Å and 2 In at 3.54 to 3.79 Å. Form D, which is 0.77 eV higher, is at (0.75, 0.13, 0.24), with 3 In at 3.11 to 3.42 Å, 4 Bi at 3.17 to 3.54 Å and 2 Sr at 3.25 to 3.66 Å. In r²SCAN+rVV10, form A is the lowest, and form B is 0.05 eV higher and form C is 0.22 eV higher. As DFT relaxed form C, an atom moved 1.1 Å, so its energy may be another form's. Energies are counted from the interstitial's lowest form, and the potential's values, in the same supercell, are in brackets. Those values, all of the potential's other figures below and the lengths of the hops come from structures that the potential relaxed and DFT didn't. The interstitial's hops calculated in r²SCAN+rVV10 are one from form A to form A, of 1.63 Å along [102], with its saddle at 0.01 eV (0.14); one from form A to form C, in which 2 atoms move together, by 3.12 and 2.60 Å, at 0.40 eV (0.58); one from form A to form B, in which 2 atoms move together, by 2.73 and 2.60 Å, at 1.01 eV (0.58). DFT's steps broke off before they had settled the saddle at 1.01 eV, so that energy is only the last step's, and is no result. The potential's own energies, on structures that it relaxed and DFT didn't, give 0.58 eV in this supercell. Taken as they stand, DFT's give a path along c at 0.40 eV. That figure comes from a run that broke down, so it is no result. In the supercell the potential has 0.58 eV for the saddle that limits its own easiest path, and on the same structures, with no atom moved, a second potential, PET-OMat, has 0.67 eV.", "The remaining notes are on the crystal's structure and ground state.", "Another structure of this formula, one built by analogy with a form of Sr₃In₂P₄, in space group Pnnm, lies 36 meV per atom below the crystal.", "The ground state's bands, in r²SCAN+rVV10, touch or overlap only slightly, and that functional can close a real gap.", "Spin–orbit coupling takes the ground state's density of states at the Fermi level from 0.01 to 0.03 per eV per atom."]}, "run_times": {"this_calculation": ["The learned potential PET-MAD, relaxations and nudged elastic bands for an interstitial's hops, then single points of the smaller cell in PET-OMat (73 atoms, at least 34 paths, minima and saddles relaxed again with 289 atoms): 54 min on 16 vCPUs (AMD EPYC).", "The learned potential PET-MAD, finite-difference Hessian to precondition DFT's steps, 6 runs (73 atoms): 38 to 54 s each on 4 vCPUs, summing to 4.6 min.", "r²SCAN+rVV10 single point, 36 runs (73 atoms, 3×3×3 k-mesh): 2.5 to 11 min each on 16 vCPUs (Intel Xeon), summing to 3.1 h.", "Together these used 64 vCPU-hours."]}}